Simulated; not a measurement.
{"series": "Substitutional Rh at the 1/2⟨111⟩ 71° mixed dislocation in bcc elements", "what_changes": "the host", "about": "These values are gathered from the members' own records, and the series may have further members that aren't given here. A pair of members is compared in the methods that have both. The methods disagree on it if two put it in opposite orders, each by more than any stated margin, and it's otherwise too close to tell if one is within that margin. Signs are counted likewise. A percentage is null where the mean size is within the margin. Agreement between methods doesn't show that they're right.", "quantities": [{"quantity": "the binding energy at the best place found, in eV (positive for attraction)", "methods_and_checks": ["Plane-wave PAW DFT, on periodic arrays of dislocations 1 to 4 nm apart. PBEsol relaxed the structures, or RPBE those of Fe, Co and Ni, and the other methods are single points. This kind of calculation narrowly missed its check against measurements. r²SCAN gave 9 of 13 bindings within a factor of 1.5 (median error 18%), while H in Al, N in Fe, O in Ta and Ag in Al were 36 to 70% too weak. Differences between like cases had 13 of 16 signs right, but a median error of 53%, where 50% was allowed. That covers only the hosts Al, Fe, Ni, Cu, Ag, Ta and W."], "members": [{"member": "Nb", "PBEsol": 0.18, "r²SCAN": 0.2, "RPBE": 0.2}, {"member": "Mo", "PBEsol": 0.92, "r²SCAN": 0.95, "RPBE": 0.85}, {"member": "Ta", "PBEsol": 0.37, "r²SCAN": 0.43, "RPBE": 0.41}, {"member": "W", "PBEsol": 1.28, "r²SCAN": 1.3, "RPBE": 1.18}], "agreement": {"margin": 0.03, "all methods": {"on_each_member's_sign": {"agree": 4, "disagree": 0}, "on_each_pair's_order": {"agree": 6, "disagree": 0}}, "r²SCAN against PBEsol": {"on_each_member's_sign": {"agree": 4, "disagree": 0}, "on_each_pair's_order": {"agree": 6, "disagree": 0}, "mean_difference": 0.0325, "mean_absolute_difference_as_percent_of_the_mean_size": 4.7, "mean_absolute_difference_in_changes_between_members_as_percent_of_their_mean_size": 3.4}, "RPBE against PBEsol": {"on_each_member's_sign": {"agree": 4, "disagree": 0}, "on_each_pair's_order": {"agree": 6, "disagree": 0}, "mean_difference": -0.0275, "mean_absolute_difference_as_percent_of_the_mean_size": 8.4, "mean_absolute_difference_in_changes_between_members_as_percent_of_their_mean_size": 13.2}}}]}